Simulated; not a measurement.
{"material": "P4₂/mnm GeO₂(100) on P4/nmm PrOBr(001)", "family": "junctions of semiconductors and insulators", "design": {"substrate": "PrOBr", "film": "GeO2", "fit": 1}, "method": "One abrupt interface between two stoichiometric slabs in vacuum, at 0 K, with the film strained to the substrate. Indices are on the axes of each space group's standard setting. Each crystal was relaxed beforehand in r²SCAN+rVV10 in VASP. The learned potential PET-MAD ranked its faces and endings, and with D3 chose the arrangement, and but for magnetic metals and some other magnets set the film's thinning and inner displacements and each slab's far face, which DFT holds as they are. r²SCAN+rVV10 in our DFT code (PAW, 480 eV, dipole correction) relaxed up to 6 Å on each side of the interface, and the same atoms of each slab alone, for up to three pairs of endings. The values are those of the pair with the highest work of separation less the cost of its two cuts, which is the potential's less what the bare slabs gain in DFT. Band edges are those of the unstrained bulk crystals in HSE06, plus any spin–orbit shift from r²SCAN in VASP, lined up by the atoms' potentials in each slab's middle, and followed to the interface along any field there.", "check_against_measurements": {"summary": "The valence offsets were compared with published measurements on 103 pairs, whatever face was measured, and the conduction offsets on 40, many of them derived from measured gaps. They were 0.91 and 0.93 eV off (root mean square). Half of the valence offsets were within 0.38 eV, but 19 missed by over 1 eV, and the worst by 3.9 eV. Sorted afterwards, those with a face that is said to be made neutral by a partly filled plane, or with a warning of a field, did no better than predicting no change, and those with a gap of over 6 eV were about 1.2 eV off. The work and the dipole are unchecked. About a fifth of the library was added after this comparison: most of its magnets, ordered alloys and semimetals, every crystal of over 24 atoms, and those with Pr, Nd or a noble gas.", "properties": {"valence offset": {"bar": "missed, with a mean error in a change of 0.92 eV, against a bar of 0.35 and 1.76 for predicting no change", "least_change_taken_as_resolved": "0.95 eV"}, "conduction offset": {"bar": "missed, with a mean error in a change of 0.70 eV, against a bar of 0.35 and 1.42 for predicting no change", "least_change_taken_as_resolved": "0.95 eV"}}}, "warnings": ["The 4f electrons of Pr are held in the core, as for a trivalent atom, by pslibrary's PAW files with an added f projector that was set by agreement with VASP.", "In real PrOBr, 4f levels can lie inside this gap, which may then be narrower by over 1 eV, with a higher valence edge, and neither code has them.", "Nothing tests how far the two crystals would react in time, or whether this interface could be grown. Other faces, endings or oxygen contents can give very different values."], "substrate": {"formula": "PrOBr", "space_group": "P4/nmm", "lattice_lengths_A": [4.102, 4.102, 7.367], "face": "(001)", "cells_in_the_ending": 1, "outer_planes_before_relaxing": "Br, Pr at 1.5 Å, O₂ at 2.7 Å", "on_the_relaxed_bare_face": "each element's outermost atom lies at a depth of 0.0 Å for Br, 1.6 Å for Pr and 2.8 Å for O", "hse06_gap_eV": 5.38, "r2scan_rvv10_gap_without_spin_orbit_coupling_eV": 4.8, "spin_orbit_coupling_included": true, "bare_ionisation_energy_eV": 7.69, "bare_electron_affinity_eV": 2.31}, "film": {"formula": "GeO2", "space_group": "P4_2/mnm", "lattice_lengths_A": [4.4, 4.4, 2.875], "face": "(100)", "cells_in_the_ending": 1, "outer_planes_before_relaxing": "O, Ge at 0.9 Å, O at 1.7 Å, O at 2.2 Å", "on_the_relaxed_bare_face": "each element's outermost atom lies at a depth of 0.0 Å for O and 1.0 Å for Ge", "note": "The lattice lengths are the unstrained crystal's, and the bare levels the strained film's.", "hse06_gap_eV": 3.75, "r2scan_rvv10_gap_without_spin_orbit_coupling_eV": 2.51, "spin_orbit_coupling_included": true, "bare_ionisation_energy_eV": 9.58, "bare_electron_affinity_eV": 5.83}, "fit": "4 cells of GeO₂(100) on 3 of PrOBr(001), with [001] along [110], in 50.5 Å² and 150 atoms; the film is strained by +0.9% and −1.1% in the plane and +0.1% along its normal", "values": {"valence_offset_eV": -1.72, "conduction_offset_eV": -3.35, "work_of_separation_J_per_m2": 0.21, "shortest_distance_across_A": 3.16, "interface_dipole_eV": 0.16, "alignment": "staggered (type II), with the lower conduction edge in GeO₂ and the higher valence edge in PrOBr"}, "standard_errors": {}, "definitions": {"valence_offset_eV": "The film's valence edge less the substrate's.", "conduction_offset_eV": "The film's conduction edge less the substrate's.", "work_of_separation_J_per_m2": "The energy to part the interface into two relaxed slabs, with the film still strained.", "shortest_distance_across_A": "The shortest distance between an atom of the substrate and one of the film.", "interface_dipole_eV": "How far joining raises the film's levels against the substrate's, from where a common vacuum level puts them."}, "search": ["the learned potential PET-MAD, with D3's dispersion, relaxed 32 placings, and has a work of separation of 0.27 J/m² for this one", "PrOBr ends, before relaxing and in one cell of its face, in Br, Pr at 1.5 Å, O₂ at 2.7 Å", "GeO₂ ends, before relaxing and in one cell of its face, in O, Ge at 0.9 Å, O at 1.7 Å, O at 2.2 Å", "the potential has no spin, and was given La in place of Pr"], "other_endings": [], "bonding": "shortest distance across 3.16 Å (O–Br, the film's atom first); contacts within 1.17 times their covalent radii and 0.7 Å of both atoms' shortest: none", "structure": {"cell_A": [[4.102, 4.102, 0.0], [-8.205, 4.102, 0.0], [0.0, 0.0, 53.76]], "symbols": "Br Pr O O Pr Br Br Pr O O Pr Br Br Pr O O Pr Br Br Pr O O Pr Br Br Pr O O Pr Br Br Pr O O Pr Br Br Pr O O Pr Br Br Pr O O Pr Br Br Pr O O Pr Br O Ge O O Ge O O Ge O O Ge O O Ge O O Ge O O Ge O O Ge O O Ge O O Ge O O Ge O O Ge O O Ge O O Ge O O Ge O O Ge O O Ge O O Ge O O Ge O O Ge O O Ge O O Ge O O Ge O O Ge O O Ge O O Ge O O Ge O O Ge O O Ge O O Ge O O Ge O O Ge O", "substrate_atoms": 54, "positions_from_the_learned_potential_A": [[-2.05, 4.1, 6.68], [-4.1, 6.15, 8.28], [-4.1, 4.1, 9.5], [-2.05, 6.15, 9.49], [-2.05, 4.1, 10.71], [-4.1, 6.15, 12.22], [-2.05, 4.1, 14.23], [-4.1, 6.15, 15.73], [-4.1, 4.1, 16.91], [-2.05, 6.15, 16.91], [-2.05, 4.1, 18.1], [-4.1, 6.15, 19.59], [-2.05, 4.1, 21.6], [-4.1, 6.15, 23.16], [-4.1, 4.11, 24.34], [-2.06, 6.16, 24.34], [-2.05, 4.1, 25.59], [-4.06, 6.11, 27.13], [-6.15, 4.1, 6.68], [0.0, 2.05, 8.28], [-8.2, 4.1, 9.5], [-6.15, 6.15, 9.49], [-6.15, 4.1, 10.71], [-0.0, 2.05, 12.22], [-6.15, 4.1, 14.23], [-0.0, 2.05, 15.73], [0.0, 0.0, 16.91], [2.05, 2.05, 16.91], [-6.15, 4.1, 18.1], [-0.0, 2.05, 19.59], [-6.15, 4.1, 21.6], [-0.0, 2.05, 23.16], [-4.1, 8.2, 24.37], [-6.15, 6.15, 24.37], [-6.16, 4.1, 25.59], [-0.04, 2.09, 27.13], [2.05, 4.1, 6.68], [-4.1, 2.05, 8.28], [0.01, 4.1, 9.5], [-2.05, 2.05, 9.49], [2.05, 4.1, 10.71], [-4.1, 2.05, 12.22], [2.05, 4.1, 14.23], [-4.1, 2.05, 15.73], [-0.0, 4.1, 16.91], [-2.05, 2.05, 16.91], [2.05, 4.1, 18.1], [-4.1, 2.05, 19.59], [2.05, 4.1, 21.6], [-0.0, 6.15, 23.16], [0.01, 4.09, 24.34], [-2.04, 2.04, 24.34], [2.05, 4.1, 25.6], [-0.0, 6.15, 27.0], [-0.6, 2.6, 47.08], [-1.26, 1.21, 46.12], [0.53, 1.48, 45.34], [-2.09, 2.05, 44.72], [-1.71, 3.72, 43.91], [-0.26, 0.22, 43.06], [-0.78, 2.78, 42.56], [-1.2, 1.15, 41.71], [0.42, 1.59, 40.84], [-2.15, 2.11, 40.37], [-1.71, 3.72, 39.5], [-0.25, 0.21, 38.64], [-0.77, 2.77, 38.17], [-1.2, 1.15, 37.3], [0.42, 1.59, 36.44], [-2.15, 2.11, 35.97], [-1.71, 3.72, 35.1], [-0.26, 0.22, 34.24], [-0.78, 2.78, 33.73], [-1.2, 1.15, 32.9], [0.47, 1.54, 32.07], [-2.03, 1.99, 31.46], [-1.76, 3.77, 30.71], [4.03, 4.13, 29.7], [-5.73, 3.63, 47.08], [-2.28, 6.34, 46.12], [-4.6, 2.5, 45.34], [-3.12, 7.17, 44.72], [-6.84, 4.74, 43.91], [-1.29, 5.35, 43.06], [-5.9, 3.81, 42.56], [-2.23, 6.28, 41.71], [-4.71, 2.62, 40.84], [-3.17, 7.23, 40.37], [-6.84, 4.74, 39.5], [-1.28, 5.33, 38.64], [-5.89, 3.79, 38.17], [-2.23, 6.28, 37.3], [-4.71, 2.62, 36.44], [-3.17, 7.23, 35.97], [-6.84, 4.74, 35.1], [-1.28, 5.34, 34.24], [-5.91, 3.81, 33.73], [-2.22, 6.28, 32.91], [-4.66, 2.56, 32.07], [-3.06, 7.12, 31.46], [-6.9, 4.8, 30.7], [-1.11, 5.15, 29.71], [1.45, 4.65, 47.08], [0.79, 3.26, 46.12], [2.58, 3.53, 45.34], [-0.04, 4.1, 44.72], [0.34, 5.77, 43.91], [1.79, 2.27, 43.06], [1.28, 4.83, 42.56], [0.85, 3.2, 41.71], [2.47, 3.65, 40.84], [-0.1, 4.16, 40.37], [0.34, 5.77, 39.5], [1.8, 2.26, 38.64], [1.28, 4.82, 38.17], [0.85, 3.2, 37.3], [2.47, 3.65, 36.44], [-0.1, 4.16, 35.97], [0.34, 5.77, 35.1], [1.79, 2.27, 34.24], [1.27, 4.83, 33.73], [0.86, 3.2, 32.91], [2.52, 3.58, 32.07], [0.02, 4.04, 31.46], [0.28, 5.83, 30.7], [1.98, 2.07, 29.7], [-3.68, 5.68, 47.08], [-4.34, 4.29, 46.12], [-2.55, 4.55, 45.34], [-5.17, 5.12, 44.72], [-4.79, 6.79, 43.91], [-3.34, 3.3, 43.06], [-3.85, 5.86, 42.56], [-4.28, 4.23, 41.71], [-2.66, 4.67, 40.84], [-5.22, 5.18, 40.37], [-4.79, 6.8, 39.5], [-3.33, 3.28, 38.64], [-3.84, 5.84, 38.17], [-4.28, 4.23, 37.3], [-2.66, 4.67, 36.44], [-5.22, 5.18, 35.97], [-4.79, 6.8, 35.1], [-3.34, 3.29, 34.24], [-3.86, 5.86, 33.73], [-4.27, 4.23, 32.91], [-2.61, 4.61, 32.08], [-5.11, 5.06, 31.46], [-4.84, 6.84, 30.69], [-3.15, 3.12, 29.72]], "relaxed_positions_A": [[-2.05, 4.1, 6.68], [-4.1, 6.15, 8.28], [-4.1, 4.1, 9.5], [-2.05, 6.15, 9.49], [-2.05, 4.1, 10.71], [-4.1, 6.15, 12.22], [-2.05, 4.1, 14.23], [-4.1, 6.15, 15.73], [-4.1, 4.1, 16.91], [-2.05, 6.15, 16.91], [-2.05, 4.1, 18.1], [-4.1, 6.15, 19.59], [-2.05, 4.1, 21.6], [-4.11, 6.15, 23.09], [-4.11, 4.11, 24.27], [-2.06, 6.16, 24.27], [-2.05, 4.1, 25.46], [-4.06, 6.11, 27.09], [-6.15, 4.1, 6.68], [0.0, 2.05, 8.28], [-8.2, 4.1, 9.5], [-6.15, 6.15, 9.49], [-6.15, 4.1, 10.71], [0.0, 2.05, 12.22], [-6.15, 4.1, 14.23], [0.0, 2.05, 15.73], [0.0, 0.0, 16.91], [2.05, 2.05, 16.91], [-6.15, 4.1, 18.1], [0.0, 2.05, 19.59], [-6.15, 4.1, 21.6], [0.0, 2.05, 23.09], [-4.1, 8.2, 24.3], [-6.15, 6.15, 24.3], [-6.15, 4.1, 25.47], [-0.05, 2.1, 27.07], [2.05, 4.1, 6.68], [-4.1, 2.05, 8.28], [0.01, 4.1, 9.5], [-2.05, 2.05, 9.49], [2.05, 4.1, 10.71], [-4.1, 2.05, 12.22], [2.05, 4.1, 14.23], [-4.1, 2.05, 15.73], [0.0, 4.1, 16.91], [-2.05, 2.05, 16.91], [2.05, 4.1, 18.1], [-4.1, 2.05, 19.59], [2.05, 4.1, 21.6], [-0.0, 6.15, 23.09], [0.0, 4.1, 24.27], [-2.05, 2.05, 24.27], [2.04, 4.11, 25.47], [0.0, 6.14, 26.96], [-0.59, 2.6, 47.1], [-1.25, 1.21, 46.14], [0.54, 1.47, 45.36], [-2.08, 2.04, 44.74], [-1.7, 3.71, 43.93], [-0.26, 0.21, 43.08], [-0.77, 2.78, 42.58], [-1.19, 1.15, 41.73], [0.42, 1.59, 40.86], [-2.14, 2.1, 40.39], [-1.71, 3.71, 39.52], [-0.25, 0.2, 38.66], [-0.76, 2.76, 38.19], [-1.19, 1.15, 37.32], [0.42, 1.59, 36.46], [-2.14, 2.1, 35.99], [-1.71, 3.71, 35.12], [-0.26, 0.22, 34.28], [-0.77, 2.78, 33.76], [-1.19, 1.15, 32.92], [0.48, 1.53, 32.12], [-2.03, 1.98, 31.49], [-1.76, 3.77, 30.73], [4.01, 4.16, 29.76], [-5.72, 3.62, 47.1], [-2.28, 6.33, 46.14], [-4.59, 2.5, 45.36], [-3.11, 7.17, 44.74], [-6.83, 4.74, 43.93], [-1.28, 5.34, 43.08], [-5.9, 3.8, 42.58], [-2.22, 6.28, 41.73], [-4.7, 2.61, 40.86], [-3.17, 7.23, 40.39], [-6.83, 4.74, 39.52], [-1.27, 5.33, 38.66], [-5.89, 3.79, 38.19], [-2.22, 6.28, 37.32], [-4.7, 2.61, 36.46], [-3.17, 7.23, 35.99], [-6.83, 4.74, 35.12], [-1.28, 5.34, 34.28], [-5.9, 3.81, 33.77], [-2.22, 6.28, 32.92], [-4.65, 2.55, 32.12], [-3.05, 7.11, 31.49], [-6.9, 4.8, 30.72], [-1.13, 5.17, 29.77], [1.46, 4.65, 47.1], [0.8, 3.26, 46.14], [2.59, 3.52, 45.36], [-0.03, 4.09, 44.74], [0.35, 5.76, 43.93], [1.79, 2.27, 43.08], [1.28, 4.83, 42.58], [0.86, 3.2, 41.73], [2.47, 3.64, 40.86], [-0.09, 4.15, 40.39], [0.34, 5.76, 39.52], [1.8, 2.25, 38.66], [1.29, 4.81, 38.19], [0.86, 3.2, 37.32], [2.47, 3.64, 36.46], [-0.09, 4.15, 35.99], [0.34, 5.76, 35.12], [1.79, 2.27, 34.28], [1.28, 4.83, 33.77], [0.86, 3.2, 32.92], [2.53, 3.58, 32.11], [0.02, 4.04, 31.49], [0.28, 5.83, 30.72], [1.96, 2.1, 29.76], [-3.67, 5.68, 47.1], [-4.33, 4.28, 46.14], [-2.54, 4.55, 45.36], [-5.16, 5.12, 44.74], [-4.78, 6.79, 43.93], [-3.33, 3.29, 43.08], [-3.85, 5.85, 42.58], [-4.27, 4.23, 41.73], [-2.65, 4.67, 40.86], [-5.22, 5.18, 40.39], [-4.78, 6.79, 39.52], [-3.32, 3.28, 38.66], [-3.84, 5.84, 38.19], [-4.27, 4.23, 37.32], [-2.65, 4.67, 36.46], [-5.22, 5.18, 35.99], [-4.78, 6.79, 35.12], [-3.34, 3.29, 34.28], [-3.85, 5.86, 33.77], [-4.27, 4.23, 32.92], [-2.6, 4.61, 32.12], [-5.11, 5.06, 31.49], [-4.84, 6.84, 30.71], [-3.16, 3.14, 29.77]], "largest_force_eV_per_A": 0.043}, "run_times": ["structure search with the learned potential PET-MAD and D3 (150 atoms): 659 s on 16 vCPUs (AMD EPYC).", "r²SCAN+rVV10 potentials and edges of a bulk crystal in our DFT code, 2 runs (6 atoms): 4 to 11 s each on 16 vCPUs (AMD EPYC).", "HSE06 band edges of a bulk crystal in our DFT code (6 atoms): 23 s on 16 vCPUs (AMD EPYC).", "HSE06 band edges of a bulk crystal in our DFT code (6 atoms): 5 s on 16 vCPUs (AMD EPYC).", "r²SCAN+rVV10 relaxation of a slab in our DFT code, 3 runs (54 to 150 atoms): 74 to 992 s each on 16 vCPUs (Intel Xeon).", "r²SCAN+rVV10 single point of a slab in our DFT code, 3 runs (54 to 150 atoms): 52 to 292 s each on 16 vCPUs (Intel Xeon)."]}